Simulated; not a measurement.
{"property": "nucleation of a metal on a surface: a small cluster, flat against heaped", "metal": "Ag", "atoms": 5, "substrate": "β-Si₃N₄(10-10) with 4.5 NH₂ and 4.5 NH per nm²", "series": ["Ag clusters on β-Si₃N₄(10-10) with 4.5 NH₂ and 4.5 NH per nm², by the number of atoms", "Clusters of 5 atoms on β-Si₃N₄(10-10) with 4.5 NH₂ and 4.5 NH per nm², by the metal", "Clusters of 5 Ag atoms, by the substrate"], "slab": "The slab was cut from the bulk crystal, with six planes of Si. Its lowest layers are held at the bulk's places, and their cut bonds are capped with H. Its top was annealed with the learned potential PET-MAD-S 1.6, and r²SCAN+rVV10 then chose among several forms. Its cell has 120 atoms.", "method": "Plane-wave PAW DFT, with a dipole correction, a 2×2 k-mesh and 0.03 eV of Gaussian smearing, from which the energies are extrapolated to none. r²SCAN+rVV10 (cutoff 510 eV) chose the structures. PBEsol (510 eV) and rev-vdW-DF2 (510 eV) relaxed those again wherever they give a value, with no wider search. All are on r²SCAN+rVV10's lattice. In the DFT code each final energy had a search for lower electronic states with collinear spins, which doesn't try every magnetic order. There is no spin–orbit, zero-point or thermal term, and no vibrations were calculated. The free atom is in each method's lowest state, which needn't be the real atom's.", "search": "The learned potentials PET-MAD-S v1.6.0 and PET-OMat-S v1.0.0 (with D3) and a third one relaxed 470 random, grown and altered starts, and any that split or came within 4.3 Å of its periodic image was dropped. r²SCAN+rVV10 at 450 eV on a 1×1 k-mesh shifted off Γ began to relax 20 of their low structures, and went on with 8, of which 4 had the full settings. A potential also chose some of the relaxations' steps, but every structure here ends on DFT's own forces (at most 0.06 eV/Å, or 0.08 in the other relaxed methods).", "definitions": "A cluster is heaped if an atom sits on top of others, or stands over 1.2 Å above one and clearly further from the slab, so an upright one counts. Any other is called flat, and can be tilted, puckered or even three-dimensional. Either may be a saddle. One under which a bond of the slab has parted counts apart, as reacted. Reactions, alloying and defects weren't searched for. But for their difference, the energies are of the lower of flat and heaped, and a positive binding is a gain.", "known_errors": "This method missed our own marks against measurements. In r²SCAN+rVV10, dimers' binding on metals had a median error of 47% (0.09 eV; always guessing the measured median gives 34%), too strong in 6 of 14, with the right sign in 10 of 11 changes over 0.1 eV. Lone atoms' binding, nearly all on metals, had a median error of 26% (0.53 eV; always guessing the measured median gives 15%), too strong in 21 of 26, with the right sign in 48 of 62 changes over 0.1 eV. Whether the flat cluster of six is the lower gave the observed wetting in 50 of 59 pairs, and wrongly said 'wets' in 9 and 'does not wet' in 0, while guessing that metals alone are wetted gets 50. No nitride, silica or passivated face was among these. A search of twice the effort from another seed, on 25 random pairs of this sort, ended over 0.1 eV lower for 8 of 129 structures and as much higher for 1 (by at most 1.2 eV, or 11% of that one's binding against free atoms). It found 6 forms that the first hadn't, and missed 3. With a denser mesh (and a metal one layer thicker) or a wider sheet, the binding per atom of 12 clusters of four against free atoms moved by at most 0.09 eV (2%). Heaped less flat moved by at most 0.11 eV (10% of its mean size), but for one case whose new search missed the lowest heap, by 2.0 eV.", "energies_eV": {"heaped less flat, for the whole cluster (positive if flat is lower)": {"r²SCAN+rVV10": -0.07, "PBEsol": -0.1, "rev-vdW-DF2": 0.09}, "binding per atom, against lone adatoms": {"r²SCAN+rVV10": 1.18, "PBEsol": 1.29, "rev-vdW-DF2": 1.17}, "binding of the last atom, against a lone adatom": {"r²SCAN+rVV10": 0.91, "PBEsol": 0.99, "rev-vdW-DF2": 0.83}, "energy per atom over the bulk metal": {"r²SCAN+rVV10": 1.27, "PBEsol": 1.25, "rev-vdW-DF2": 1.06}, "binding per atom, against free atoms": {"r²SCAN+rVV10": 1.9, "PBEsol": 1.84, "rev-vdW-DF2": 1.71}, "binding against two clusters, of 3 and 2 atoms": {"r²SCAN+rVV10": 0.5, "PBEsol": 0.53, "rev-vdW-DF2": 0.47}}, "agreement_on_the_sign": {"heaped less flat, for the whole cluster (positive if flat is lower)": "the methods disagree", "binding per atom, against lone adatoms": "all 3 methods agree"}, "structures_in_r²SCAN+rVV10": {"surface_cell_ang": [[11.56, 0.0], [-1.57, 11.45]], "flat": {"shape": "three-dimensional", "raised_atoms": 0, "distances_between_neighbours_ang": [2.6, 2.7, 2.7, 2.71, 2.73, 2.73], "each_atom's_nearest_in_the_slab_ang": ["N 2.30", "H 2.64, H 2.92", "N 2.26", "H 2.55", "H 2.55, H 2.91"], "heights_over_the_clean_slab's_highest_atom_but_H_ang": [0.52, 1.24, 0.58, 1.14, 1.16], "largest_move_of_a_slab_atom_but_H_ang": 0.43, "bader_charge_e": -0.09, "atoms'_Hirshfeld_moments_muB": [0.1, 0.3, 0.1, 0.1, 0.2], "moment_of_the_cell_muB": 1.0, "highest_filled_and_lowest_empty_level_on_the_mesh_from_the_vacuum_eV": [-4.02, -3.55], "binding_within_the_cluster_lifted_off_and_frozen_eV": 5.96, "binding_of_that_frozen_cluster_to_the_slab_eV": 3.47, "distance_to_its_periodic_image_ang": 7.3, "atoms_from_its_middle_ang": ["Ag 1.64 0.35 -0.41", "Ag 2.41 -2.14 0.31", "Ag -0.17 -1.67 -0.35", "Ag -0.97 0.87 0.21", "Ag -2.92 2.59 0.23"], "nearest_slab_atoms_ang": ["N -1.65 -3.30 -0.87", "N 3.06 2.10 -0.88", "H -2.61 1.95 -2.22", "H -0.58 0.18 -2.22", "H 1.76 -1.85 -2.23", "H 2.50 2.87 -0.51", "H -1.28 -4.17 -0.50", "H -2.56 -3.06 -0.48", "H 3.94 2.01 -0.40", "H 4.47 -0.23 -0.50", "H -1.59 5.05 -0.58", "H 0.12 3.49 -0.57", "N 2.19 1.16 -3.36", "H -3.39 -1.06 -0.40", "Si -1.72 -3.36 -2.63", "H 3.80 -3.64 -2.20", "H -4.69 3.77 -2.24", "H 0.79 -4.98 -0.30", "Si 3.24 2.33 -2.63"]}, "heaped": {"shape": "three-dimensional", "raised_atoms": 1, "distances_between_neighbours_ang": [2.56, 2.68, 2.71, 2.73, 2.73, 2.75], "each_atom's_nearest_in_the_slab_ang": ["N 2.33", "N 2.29, H 2.60", "N 2.28, H 2.52", "H 3.01, H 3.15", "H 2.54, H 2.72, H 2.88"], "heights_over_the_clean_slab's_highest_atom_but_H_ang": [0.62, 0.66, -0.09, 1.68, 1.0], "largest_move_of_a_slab_atom_but_H_ang": 0.45, "bader_charge_e": -0.15, "atoms'_Hirshfeld_moments_muB": [0.1, 0.1, 0.2, 0.1, 0.3], "moment_of_the_cell_muB": 1.0, "highest_filled_and_lowest_empty_level_on_the_mesh_from_the_vacuum_eV": [-3.39, -2.87], "binding_within_the_cluster_lifted_off_and_frozen_eV": 5.93, "binding_of_that_frozen_cluster_to_the_slab_eV": 3.57, "distance_to_its_periodic_image_ang": 7.7, "atoms_from_its_middle_ang": ["Ag 0.33 1.55 -0.16", "Ag -1.40 -0.50 -0.11", "Ag 2.32 -2.24 -0.86", "Ag 1.09 -0.85 0.90", "Ag -2.34 2.04 0.23"], "nearest_slab_atoms_ang": ["N 2.97 -2.68 -3.00", "N -2.66 -2.32 -0.71", "N 2.01 3.06 -0.73", "H 3.69 -3.35 -2.66", "H -1.66 1.20 -2.07", "H 0.55 -0.71 -2.06", "H -3.56 2.85 -2.06", "H -3.58 -2.13 -0.32", "H 1.71 3.91 -0.27", "H 2.84 2.65 -0.30", "H -2.23 -3.16 -0.32", "H -0.72 4.35 -0.35", "H 3.67 0.37 -0.42", "H -0.17 -3.88 -0.21", "N 0.74 -0.72 -3.06", "H -4.61 -0.18 -0.17", "N 1.20 2.09 -3.21", "Si -2.72 -2.40 -2.46", "Si 3.93 -1.38 -3.67"]}}, "lone_adatom": {"binding_against_the_free_atom_eV": {"r²SCAN+rVV10": 0.72, "PBEsol": 0.54, "rev-vdW-DF2": 0.54}, "in_r²SCAN+rVV10": {"each_atom's_nearest_in_the_slab_ang": ["N 2.37, H 2.54, H 2.64"], "heights_over_the_clean_slab's_highest_atom_but_H_ang": [0.55], "largest_move_of_a_slab_atom_but_H_ang": 0.1, "bader_charge_e": -0.06, "atoms'_Hirshfeld_moments_muB": [0.7], "moment_of_the_cell_muB": 1.0, "highest_filled_and_lowest_empty_level_on_the_mesh_from_the_vacuum_eV": [-3.68, -2.43]}}, "free_atom's_unpaired_electrons": {"r²SCAN+rVV10": 1.0, "PBEsol": 1.0, "rev-vdW-DF2": 1.0, "HSE06+D3(BJ)": 1.0}, "bulk_metal_cohesive_energy_eV": {"r²SCAN+rVV10": 3.17, "PBEsol": 3.09, "rev-vdW-DF2": 2.77}, "clean_slab_in_r²SCAN+rVV10": {"band_edges_from_the_vacuum_on_a_2x2_mesh_through_Gamma_eV": [-4.8, -0.71]}, "other_runs": "Those of the lone adatom, the clean slab and the other references are in this pair's record of two atoms, and each smaller cluster's in its own.", "run_times": ["relaxations with a learned potential, and not DFT, 5 runs (125 atoms): 1 to 40 s each on one shared H100.", "search for a cluster's structures on the learned potential PET-MAD-S v1.6.0 (125 atoms): 1,274 s on 8 vCPUs (Intel Xeon).", "search for a cluster's structures on the learned potential PET-OMat-S v1.0.0 (125 atoms): 823 s on 8 vCPUs (AMD EPYC).", "r²SCAN+rVV10 points of a first look at a cluster, in the DFT code, 8 runs (125 atoms): 11 to 19 s each on one H100.", "r²SCAN+rVV10 points of a first look at a cluster (first steps chosen on PET-MAD-S v1.6.0, corrected to them), in the DFT code, 6 runs (125 atoms): 20 to 48 s each on one H100.", "r²SCAN+rVV10 points of a first look at a cluster (first steps chosen on PET-OMat-S v1.0.0, corrected to them), in the DFT code, 6 runs (125 atoms): 18 to 38 s each on one H100.", "r²SCAN+rVV10 points that relax a cluster, in the DFT code, 3 runs (125 atoms): 11 to 16 s each on one H100.", "r²SCAN+rVV10 points that relax a cluster (first steps chosen on PET-OMat-S v1.0.0, corrected to them), in the DFT code, 3 runs (125 atoms): 23 to 37 s each on one H100.", "r²SCAN+rVV10 points that relax a cluster (first steps chosen on PET-MAD-S v1.6.0, corrected to them), in the DFT code, 2 runs (125 atoms): 17 to 36 s each on one H100.", "r²SCAN+rVV10 points that relax a cluster, with the search for lower states, in the DFT code, 3 runs (125 atoms): 18 to 30 s each on one H100.", "r²SCAN+rVV10 points that relax a cluster, with the search for lower states (first steps chosen on PET-MAD-S v1.6.0, corrected to them), in the DFT code (125 atoms): 27 s on one H100.", "PBEsol points that relax a cluster, with the search for lower states, in the DFT code (125 atoms): 39 s on one H100.", "rev-vdW-DF2 points that relax a cluster, with the search for lower states, in the DFT code (125 atoms): 27 s on one H100.", "r²SCAN+rVV10 single points of a cluster lifted off its slab, with the search for lower states, in the DFT code, 2 runs (5 atoms): 10 to 12 s each on one H100.", "PBEsol points that relax a cluster, with the search for lower states (first steps chosen on PET-MAD-S v1.6.0, corrected to them), in the DFT code (125 atoms): 86 s on one H100.", "rev-vdW-DF2 points that relax a cluster, with the search for lower states (first steps chosen on PET-MAD-S v1.6.0, corrected to them), in the DFT code (125 atoms): 47 s on one H100."]}